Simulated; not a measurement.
{"formula": "RaSrPb2O6", "space_group": "Pmc2_1", "property": "Bader charges", "method": {"name": "r²SCAN, with Bader's analysis of the density", "program": "our DFT code", "known_error": "In our tests on over 100 crystals, our DFT code's and VASP's mean charges of an element differed by 0.01 e in the median, and by about 0.3 e at most, in perchlorates, where our DFT code's match a calculation with all the electrons."}, "notes": ["A Bader charge is not an oxidation state: in a salt it's usually smaller, and in an alloy it also counts how the atoms share the space.", "Our own script averages the atoms' charges, and gives any maximum of the density on a bond between two like atoms of a non-metal or metalloid to those atoms.", "The values leave out spin–orbit coupling.", "The remaining notes are on the crystal's structure and ground state.", "Nearly all the compounds of Ra from which the hull is built are copies of like elements' compounds, so a missing competing phase is likelier than usual."], "structure": {"cell": {"a": 8.556, "b": 6.029, "c": 6.055}, "sites": [["Ra", "2a", 0, 0.2434, 0], ["Sr", "2b", 0.5, 0.2529, 0.0611], ["Pb", "4c", 0.2573, 0.2496, 0.5223], ["O", "2a", 0, 0.2982, 0.5212], ["O", "2b", 0.5, 0.1642, 0.4857], ["O", "4c", 0.2289, 0.0385, 0.2325], ["O", "4c", 0.3007, 0.4655, 0.8041]], "relaxed_in": "r²SCAN", "starting_structure": "a guess, made by putting other elements into another crystal's structure, with its cell estimated from like compounds, by learned potentials and a fit to DFT's volumes"}, "values": {"mean_charges_e": {"Ra": 1.62, "Sr": 1.65, "Pb": 2.09, "O": -1.24}, "mean_basin_volumes_Å3": {"Ra": 25.6, "Sr": 17.1, "Pb": 13.7, "O": 14.4}}, "ground_state": {"method": "r²SCAN", "program": "our DFT code", "energy_above_hull_meV_per_atom": 20, "magnetic_order": "none"}, "notes_on_the_results": {"notes": ["The remaining notes are on the crystal's structure and ground state.", "At its size, the gap in r²SCAN is typically 20 to 40% too narrow, by our tests, and can be under half the real one."]}, "run_times": {"this_property": ["Our DFT code, r²SCAN single point with Bader charges (20 atoms, 108 k-points): 92 s on 4 vCPUs (Intel Xeon)."]}}